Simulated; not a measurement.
{"property": "wetting of a surface by a metal: the energies of its first pseudomorphic layers", "metal": "Mg", "substrate": "Ti(0001)", "series": ["Whole layers on Ti(0001), by the metal", "Whole layers of Mg, by the substrate"], "slab": "The slab was cut from the bulk crystal, and its lowest 2 atoms are held. Its cell has 8 atoms.", "method": "Plane-wave PAW DFT, with a dipole correction, a 16×16 k-mesh and 0.15 eV of Gaussian smearing, from which the energies are extrapolated to none. r²SCAN+rVV10 (cutoff 450 eV) chose the structures. PBEsol (420 eV), rev-vdW-DF2 (420 eV) and RPBE (420 eV) relaxed those again wherever they give a value, with no wider search. Each of these has its own lattice constant, with r²SCAN+rVV10's c/a. In the DFT code each final energy had a search for lower electronic states with collinear spins, which doesn't try every magnetic order. There is no spin–orbit, zero-point or thermal term, and no vibrations were calculated. The free atom is in each method's lowest state, which needn't be the real atom's.", "search": "Each layer has one atom in the face's smallest cell. It was relaxed from each deep hollow of the best stack so far. Each method then relaxed the best again from a shifted start with no symmetry, while the other places may be saddles. The buried layer began as the first, with its atom and the substrate's top one swapped. The face's smallest cell allows nothing with a longer period, such as a slightly denser or looser layer, a dislocation, a ripple, or an alloy or antiferromagnetic order within a layer, any of which could lie lower. The clean face is unreconstructed too, which favours wetting where the real one reconstructs.", "definitions": "A layer's energy is the best stack's with it less the best without it, for each atom, over the unstrained bulk metal. If the first is negative, a whole layer is lower than large islands on this bare surface, so the metal wets it in equilibrium. If it's positive, this pseudomorphic layer alone doesn't wet.", "known_errors": "This method missed our own mark against measurements. In r²SCAN+rVV10 the first layer's sign gave the observed growth in 29 of 35 pairs, and wrongly said 'wets' in 1 and 'does not wet' in 5, while guessing that metals alone are wetted gets 29. Most of the latter misses are cobalt's. Real growth needn't be in equilibrium, and no nitride or carbide was among those pairs. On twelve of their own faces, metals' layers, which should be zero, were within 0.04 eV of it (about 1% of their cohesive energies). The smallest cell can hold a layer that isn't stable. Growing a stack layer by layer can miss a lower one. ", "doubts": ["Some of these results are doubtful; see the notes after them."], "layers'_energies_over_the_bulk_metal_eV": {"layer 1": {"r²SCAN+rVV10": -0.32, "PBEsol": -0.35, "rev-vdW-DF2": -0.36, "RPBE": -0.3}, "layer 2": {"r²SCAN+rVV10": -0.02, "PBEsol": 0.0, "rev-vdW-DF2": -0.01, "RPBE": -0.02}, "layer 3": {"r²SCAN+rVV10": 0.05, "PBEsol": 0.08, "rev-vdW-DF2": 0.07, "RPBE": 0.06}}, "agreement_on_the_sign": {"layer 1": "all 4 methods agree", "layer 2": "too close to tell, as a value is within 0.04 eV of zero", "layer 3": "all 4 methods agree"}, "first_layer's_change_of_the_surface_energy_J_per_m2": {"r²SCAN+rVV10": -0.69, "PBEsol": -0.78, "rev-vdW-DF2": -0.78, "RPBE": -0.64}, "first_layer's_binding_against_free_atoms_eV": {"r²SCAN+rVV10": 2.14, "PBEsol": 2.07, "rev-vdW-DF2": 1.73, "RPBE": 1.64}, "first_layer_buried_under_the_substrate's_top_layer_over_lying_on_it_eV": {"r²SCAN+rVV10": 0.81, "PBEsol": 0.82, "rev-vdW-DF2": 0.81, "RPBE": 0.72}, "free_atom's_unpaired_electrons": {"r²SCAN+rVV10": 0.0, "PBEsol": 0.0, "rev-vdW-DF2": 0.0, "RPBE": 0.0}, "bulk_metal_cohesive_energy_eV": {"r²SCAN+rVV10": 1.82, "PBEsol": 1.72, "rev-vdW-DF2": 1.37, "RPBE": 1.33}, "in_r²SCAN+rVV10": {"surface_cell_ang": [[2.928, 0.0], [1.464, 2.536]], "bulk_metal": "hcp, with a = 3.177 Å and c = 5.141 Å", "principal_strains_of_the_layers_percent": {"against its own hcp (0001)": [-7.8, -7.8]}, "clean_slab": {"work_function_eV": 4.09}, "with 1 layer": {"neighbours_beneath_from_the_first_layer_up": ["3 Ti at 3.11 Å"], "top_layer's_other_places_over_this_one_eV": {"3 Ti at 3.10 Å, and straight above Ti at a depth of 4.84 Å": 0.01}, "Hirshfeld_moments_from_the_first_layer_up_muB": [0.14], "work_function_eV": 4.38, "atoms_ang": ["Ti 0.000 0.000 2.000", "Ti 2.928 1.690 4.313", "Ti 0.000 0.000 6.679", "Ti 2.928 1.689 8.986", "Ti 0.000 -0.002 11.303", "Ti 2.928 1.688 13.600", "Ti 0.000 -0.004 15.974", "Ti 2.928 1.687 18.205", "Mg 5.856 3.377 20.816"]}, "with 2 layers": {"neighbours_beneath_from_the_first_layer_up": ["3 Ti at 3.08 Å", "3 Mg at 3.21 Å, and straight above Ti at a depth of 5.29 Å"], "top_layer's_other_places_over_this_one_eV": {"3 Mg at 3.20 Å, and straight above Ti at a depth of 7.52 Å": 0.01}, "Hirshfeld_moments_from_the_first_layer_up_muB": [0.0, 0.0], "work_function_eV": 4.1, "atoms_ang": ["Ti 0.000 0.000 2.000", "Ti 2.928 1.690 4.313", "Ti 0.000 0.000 6.678", "Ti 2.928 1.690 8.987", "Ti 0.000 -0.001 11.300", "Ti 2.928 1.690 13.604", "Ti 0.000 -0.001 15.970", "Ti 2.928 1.690 18.194", "Mg 5.856 3.380 20.764", "Mg 7.320 4.226 23.489"]}, "with 3 layers": {"neighbours_beneath_from_the_first_layer_up": ["3 Ti at 3.06 Å", "3 Mg at 3.14 Å, and straight above Ti at a depth of 5.20 Å", "3 Mg at 3.16 Å, and straight above Mg at a depth of 5.32 Å"], "top_layer's_other_places_over_this_one_eV": {"3 Mg at 3.17 Å, and straight above Ti at a depth of 10.12 Å": 0.02}, "Hirshfeld_moments_from_the_first_layer_up_muB": [0.0, 0.0, 0.0], "work_function_eV": 3.94, "atoms_ang": ["Ti 0.000 0.000 2.000", "Ti 2.928 1.690 4.313", "Ti 0.000 0.005 6.679", "Ti 2.928 1.698 8.988", "Ti 0.000 0.010 11.299", "Ti 2.928 1.703 13.606", "Ti 0.000 0.015 15.968", "Ti 2.928 1.706 18.193", "Mg 5.856 3.397 20.744", "Mg 7.320 4.244 23.392", "Mg 10.248 5.935 26.065"]}, "with the buried layer": {"top_atoms_ang": ["Ti 2.928 1.691 13.656", "Ti 0.000 0.000 15.875", "Mg 2.928 1.691 18.457", "Ti 5.856 3.382 21.001"]}}, "notes_on_the_results": {"doubts": ["The clean slab is magnetic in r²SCAN+rVV10, PBEsol, rev-vdW-DF2 and RPBE, which may be an artefact, and the energies there include whatever of that magnetism the metal quenches."]}, "run_times": ["r²SCAN+rVV10 relaxation of a bulk metal in the DFT code, 2 runs (2 atoms): 12 to 15 s each on 8 vCPUs (AMD EPYC).", "r²SCAN+rVV10 relaxation of a clean slab (8 atoms): 199 s on 16 vCPUs (AMD EPYC).", "r²SCAN+rVV10 relaxation of whole layers, with the search for lower states, in the DFT code, 8 runs (9 to 11 atoms): 266 to 1,707 s each on 8 vCPUs (AMD EPYC).", "r²SCAN+rVV10 relaxation of whole layers from a shifted start, with no symmetry, in the DFT code, 4 runs (9 to 11 atoms): 109 to 185 s each on 8 vCPUs (AMD EPYC).", "PBEsol relaxation of a bulk metal in the DFT code, 2 runs (2 atoms): 7 to 9 s each on 8 vCPUs (AMD EPYC).", "PBEsol relaxation of a clean slab (8 atoms): 15 s on 16 vCPUs (AMD EPYC).", "PBEsol relaxation of whole layers, with the search for lower states, in the DFT code, 4 runs (9 to 11 atoms): 158 to 286 s each on 8 vCPUs (AMD EPYC).", "PBEsol relaxation of whole layers from a shifted start, with no symmetry, in the DFT code, 4 runs (9 to 11 atoms): 92 to 201 s each on 8 vCPUs (AMD EPYC).", "rev-vdW-DF2 relaxation of a bulk metal in the DFT code, 2 runs (2 atoms): 9 to 13 s each on 8 vCPUs (AMD EPYC).", "rev-vdW-DF2 relaxation of a clean slab (8 atoms): 16 s on 16 vCPUs (AMD EPYC).", "rev-vdW-DF2 relaxation of whole layers, with the search for lower states, in the DFT code, 4 runs (9 to 11 atoms): 148 to 347 s each on 8 vCPUs (AMD EPYC).", "rev-vdW-DF2 relaxation of whole layers from a shifted start, with no symmetry, in the DFT code, 4 runs (9 to 11 atoms): 114 to 155 s each on 8 vCPUs (AMD EPYC).", "RPBE relaxation of a bulk metal in the DFT code, 2 runs (2 atoms): 7 to 9 s each on 8 vCPUs (AMD EPYC).", "RPBE relaxation of a clean slab (8 atoms): 10 s on 16 vCPUs (AMD EPYC).", "RPBE relaxation of whole layers, with the search for lower states, in the DFT code, 4 runs (9 to 11 atoms): 126 to 243 s each on 8 vCPUs (AMD EPYC).", "RPBE relaxation of whole layers from a shifted start, with no symmetry, in the DFT code, 4 runs (9 to 11 atoms): 80 to 135 s each on 8 vCPUs (AMD EPYC).", "r²SCAN+rVV10 single point of a clean slab, with the search for lower states, in the DFT code (8 atoms): 87 s on 16 vCPUs (AMD EPYC).", "r²SCAN+rVV10 states of a free atom in the DFT code (1 atoms): 36 s on 8 vCPUs (AMD EPYC).", "PBEsol single point of a clean slab, with the search for lower states, in the DFT code (8 atoms): 73 s on 16 vCPUs (AMD EPYC).", "PBEsol states of a free atom in the DFT code (1 atoms): 6 s on 8 vCPUs (AMD EPYC).", "rev-vdW-DF2 single point of a clean slab, with the search for lower states, in the DFT code (8 atoms): 48 s on 16 vCPUs (AMD EPYC).", "rev-vdW-DF2 states of a free atom in the DFT code (1 atoms): 15 s on 8 vCPUs (AMD EPYC).", "RPBE single point of a clean slab, with the search for lower states, in the DFT code (8 atoms): 84 s on 16 vCPUs (AMD EPYC).", "RPBE states of a free atom in the DFT code (1 atoms): 7 s on 8 vCPUs (AMD EPYC)."]}